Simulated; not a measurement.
{"film": "amorphous In–Ga–Zn oxide (In:Ga:Zn = 3:2:1)", "defect": "one H in an oxygen vacancy", "series": "Single H atoms in oxygen vacancies in amorphous In–Ga–Zn oxide (In:Ga:Zn = 3:2:1), from site to site", "method": "Plane-wave PAW DFT in our DFT code, at the one k-point (¼, ¼, ¼) and at the film's own fixed lattice. r²SCAN found the structures, with the middle of a smooth cutoff at 330 eV in the searches and then at 540 eV. HSE06, DD-PBE0 and HISS are single points at those structures, at 510 eV. DD-PBE0 has 1/ε∞ = 0.267 of exact exchange, by the film's calculated ε∞, and HISS is a double range-separated hybrid. An even number of electrons was relaxed without spin, and then tested for a lower magnetic state in r²SCAN, but in the hybrids only at saddles with a narrow gap. \"HSE06, relaxed\" is no single point, but has each structure converged again in HSE06. At each charge DFT relaxed starting structures about the site, and for a full shell that stayed there a learned potential proposed more. The lowest form at the site was taken, which needn't be the lowest in the cell. Where hops were searched, it then settled, step by step, into any lower minimum that it reaches with its electrons kept, either over less than 0.2 eV or, if that minimum is no hop away, by a way no higher than its lowest hop. Values are for the settled form unless they say otherwise. Only forms with the H on metal were searched, and a hydroxyl beside trapped electrons may lie lower. Further electrons count as the defect's if a metal within 4.2 Å of the H has a good share of them, so their trap may be a new bond beside it. Some starts at −1 moved metals or an O by 1 to 3 Å to make room for one, and how fast such a form arises is unknown. The learned potential followed up only the first round of those starts, and only where that gave a new or lower form. A hop moves an O or H by over 1.5 Å to another site, or changes what an H is bonded to. It keeps any trapped electrons at every minimum and saddle on its way, and in r²SCAN has a barrier back of at least 0.15 eV. Its barrier is r²SCAN's highest saddle over the start, with no zero-point energy or correction for images. Where it has several, those within 0.1 eV of that one were tested too, and some lower ones, as where its prefactor is large. Its rate adds the waiting time over any of them that lengthens the wait by a quarter or more in some method. An untested one may still be the slowest. A rate is along that one way, and counts no time in any minimum but the start. A hop's end may fall further. A single hop may be undone, so these aren't the activation energies of diffusion. Climbing-image nudged elastic bands (NEBs) ran towards the likeliest neighbouring minima. A saddle was sought at each hump, and any that converged was relaxed down both sides, until saddles, or NEBs with no hump, joined the two ends, or a few rounds had run. The lowest hops found are given, with each sort of end in turn. Rates are from harmonic transition-state theory with quantum modes and no thermal expansion, times Skodje and Truhlar's tunnelling factor for a parabolic barrier. A prefactor is one saddle's rate divided by exp(−barrier/kT), so it includes the zero-point energy, which the barrier leaves out. Every method's rate has r²SCAN's prefactor, in which any other mode within 15 cm⁻¹ of zero counts as 15. The modes are the whole cell's, at the lower cutoff. Structures and charges are r²SCAN's. In, Ga and Zn count as bonded to O within 2.65, 2.35 and 2.5 Å, and to H within 2.45, 2.2 and 2.25. A bond to O is broken or made if it passes that by 0.15 Å on both sides. Coordinates are in Å from the O, the vacant site, the H or the middle of two H.", "film's_making": "The film is modelled by 8 cubic, periodic and stoichiometric cells of 174 atoms, with no surface and no hydrogen of their own. A learned potential cooled each from a melt, at 10 K/ps from 1,900 to 700 K, at no pressure. r²SCAN relaxed the cells to zero pressure, though a cube keeps a shear stress of about 1 GPa, and aged them: it put a vacancy (neutral, and +2) or a proton at each O, or a hydride beside each metal atom, relaxed, undid that and relaxed again, and kept any form that was over 0.04 eV lower with no O–O or metal–metal bond. A wider search can still find lower ones. A sputtered or ALD film isn't made so, and its structure may differ.", "known_errors": "At 34 sites r²SCAN's search was repeated with twice the effort and another seed. Of their 50 lowest barriers, 37 stayed within 0.05 eV. The rest moved by a median of 24%, and three several-fold, mostly as the defect began in another form. At the full cutoff and with opposite finite differences, 12 hops' r²SCAN prefactors moved by 0.08 of a decade (root mean square; 20%), but the harmonic approximation itself wasn't tested. Converged again in cells eight times as large, in r²SCAN at the lower cutoff, 61 barriers moved by 0.10 eV (root mean square; 12% of their mean), and most where the defect rearranges the film widely. Nine more had saddles whose filled level lay over r²SCAN's conduction edge or within 0.3 eV of it, and at least four of those ionised. Even with their electrons kept at the defect, the nine fell by 25% on average (17% in HSE06 at those structures), and two by over 75%. At the same structures, 31 r²SCAN barriers differed in VASP by 0.05 eV (root mean square; 6%). Against the RPA at the same structures, 36 barriers of defects with H were on average 12% lower in r²SCAN, and 7 to 8% in HSE06 and DD-PBE0, while HISS's scattered by 12%. For 24 of bare vacancies, the root mean square difference was 5% in HSE06 and DD-PBE0, 10% in r²SCAN and 14% in HISS.", "lab_check": "We found no measured barrier or rate that is known to be this defect's, so these values are unchecked. Models of films' anneals and transistors' drift that were built on like calculations have missed their tests against measurements.", "cell": {"atoms": "In36 Ga24 Zn12 O102", "side_Å": 13.07, "film's_density_g/cm³": 6.15}, "site": "cell 1, site 154 (In3Ga), an O that was chosen at random, apart from its cell's others", "charges": [{"charge": "+1", "start": {"vacant_O_site_in_the_perfect_film": {"its_metals_(and_how_many_O_each_has)": "Ga at 1.87 Å (4 O), In at 2.09 Å (5 O), In at 2.20 Å (6 O), In at 2.40 Å (5 O)", "Bader_charge_e": -1.32, "electron's_potential_energy_over_the_mean_at_O_eV": -0.37}, "hydrogen_is": "H on metal", "hydrogen": [{"nearest_O_Å": 2.671, "its_metals": "In at 1.85 Å (4 O), In at 2.12 Å (5 O)", "Bader_charge_e": -0.46}]}, "search": "36 relaxations at neighbouring places, 29 NEBs and 33 saddles", "hops": [{"hop": "from H on metal to a hydroxyl", "saddles_on_the_way": 3, "H_moves_Å": [3.26], "film's_change": {"furthest_move": "Ga by 1.41 Å", "move_over_0.5_Å": "2 Ga, 1 In and 6 O", "bonds_broken": "2 In–O, 2 Ga–O and 1 Zn–O", "bonds_made": "1 In–O and 1 Zn–O"}, "saddle": {"its_unstable_mode_moves_most": "H", "hydrogen": [{"nearest_O_Å": 1.572, "its_metals": "Ga at 1.75 Å (3 O), In at 2.20 Å (4 O), In at 2.41 Å (5 O)", "Bader_charge_e": -0.21}], "atoms_within_3.5_Å_of_the_moving_H_xyz": "H 0.00 0.00 0.00; O -0.59 -0.25 1.44; Ga -0.48 0.97 -1.37; In 2.00 -0.68 -0.63; In -0.85 -2.24 -0.26; Zn 0.95 0.29 2.46; O 2.33 -0.37 1.32; O -1.93 1.87 -0.45; O -2.53 -1.08 -0.21; In -2.52 0.54 1.20; O 1.22 -2.69 -0.34; O 0.30 2.60 -1.58; O -0.98 0.16 -2.97; O 2.67 0.60 -2.17", "imaginary_wavenumber_cm⁻¹": 1002}, "end": {"hydrogen_is": "a hydroxyl", "hydrogen": [{"nearest_O_Å": 0.975, "next_O_Å": 1.89, "between_those_O_Å": 2.83, "nearest_O's_metals": "Zn at 2.07 Å (5 O), In at 2.18 Å (6 O), In at 2.55 Å (6 O)", "Bader_charge_e": 0.58}], "trapped_electrons": {"of_the_highest_filled_level": "Ga with 3 O has 18% (and gains 0.60 e), In with 4 O has 15% (and gains 0.54 e)", "closest_of_those_metals": "Ga–In at 2.71 Å, against 3.57 in the perfect film"}}, "end_over_the_start_eV": {"r²SCAN": -0.63, "HSE06": -0.79, "DD-PBE0": -0.79, "HISS": -0.79, "HSE06, relaxed": -0.82}, "barrier_eV": {"r²SCAN": 1.28, "HSE06": 1.25, "DD-PBE0": 1.28, "HISS": 1.37, "HSE06, relaxed": 1.22}, "barrier's_range_across_methods": {"eV": 0.15, "percent_of_their_mean": 11}, "zero-point_change_eV": -0.04, "rates": {"100 °C": {"prefactor_THz": 240.0, "log10_of_the_rate_per_second": {"r²SCAN": -2.9, "HSE06": -2.5, "DD-PBE0": -2.9, "HISS": -4.1, "HSE06, relaxed": -2.2}, "range_in_decades": 2.0, "H's_rate_over_D's": 2.3}, "250 °C": {"prefactor_THz": 150.0, "log10_of_the_rate_per_second": {"r²SCAN": 1.8, "HSE06": 2.1, "DD-PBE0": 1.9, "HISS": 1.0, "HSE06, relaxed": 2.4}, "range_in_decades": 1.4, "H's_rate_over_D's": 1.7}, "400 °C": {"prefactor_THz": 130.0, "log10_of_the_rate_per_second": {"r²SCAN": 4.5, "HSE06": 4.7, "DD-PBE0": 4.6, "HISS": 3.8, "HSE06, relaxed": 4.9}, "range_in_decades": 1.1, "H's_rate_over_D's": 1.6}}}, {"hop": "from H on metal to a hydroxyl", "saddles_on_the_way": 2, "H_moves_Å": [2.59], "film's_change": {"furthest_move": "In by 1.31 Å", "move_over_0.5_Å": "1 In", "bonds_broken": "2 In–O", "bonds_made": "2 In–O"}, "saddle": {"its_unstable_mode_moves_most": "H", "hydrogen": [{"nearest_O_Å": 1.503, "its_metals": "In at 1.93 Å (4 O), In at 2.15 Å (5 O)", "Bader_charge_e": -0.08}], "atoms_within_3.5_Å_of_the_moving_H_xyz": "H 0.00 0.00 0.00; O 0.18 -1.43 0.41; In 0.44 1.88 0.02; In -1.85 -0.96 0.51; O 1.00 1.26 1.95; Zn 1.63 -2.15 -0.70; O 2.63 -0.47 -0.92; O -2.03 -1.50 -1.54; In -1.45 0.00 -2.81; O 1.69 2.18 -1.65; O 0.56 -0.12 -3.16; Ga 2.15 0.56 -2.37; O -1.23 -1.30 2.78; In 0.58 -2.57 2.17", "imaginary_wavenumber_cm⁻¹": 1162}, "end": {"hydrogen_is": "a hydroxyl", "hydrogen": [{"nearest_O_Å": 0.989, "next_O_Å": 1.88, "between_those_O_Å": 2.84, "nearest_O's_metals": "Zn at 2.05 Å (5 O), In at 2.19 Å (5 O), In at 2.22 Å (5 O)", "Bader_charge_e": 0.61}], "trapped_electrons": {"of_the_highest_filled_level": "In with 4 O has 27% (and gains 0.84 e), In with 5 O has 9% (and gains 0.22 e)", "closest_of_those_metals": "In–In at 3.29 Å, against 3.24 in the perfect film"}}, "end_over_the_start_eV": {"r²SCAN": -0.42, "HSE06": -0.43, "DD-PBE0": -0.39, "HISS": -0.17, "HSE06, relaxed": -0.44}, "barrier_eV": {"r²SCAN": 1.36, "HSE06": 1.42, "DD-PBE0": 1.46, "HISS": 1.65, "HSE06, relaxed": 1.42}, "barrier's_range_across_methods": {"eV": 0.29, "percent_of_their_mean": 20}, "zero-point_change_eV": -0.07, "rates": {"100 °C": {"prefactor_THz": 290.0, "log10_of_the_rate_per_second": {"r²SCAN": -3.9, "HSE06": -4.8, "DD-PBE0": -5.3, "HISS": -7.8, "HSE06, relaxed": -4.7}, "range_in_decades": 3.9, "H's_rate_over_D's": 3.0}, "250 °C": {"prefactor_THz": 120.0, "log10_of_the_rate_per_second": {"r²SCAN": 1.0, "HSE06": 0.4, "DD-PBE0": 0.0, "HISS": -1.8, "HSE06, relaxed": 0.4}, "range_in_decades": 2.8, "H's_rate_over_D's": 2.0}, "400 °C": {"prefactor_THz": 85.0, "log10_of_the_rate_per_second": {"r²SCAN": 3.8, "HSE06": 3.3, "DD-PBE0": 3.0, "HISS": 1.6, "HSE06, relaxed": 3.3}, "range_in_decades": 2.2, "H's_rate_over_D's": 1.7}}}, {"hop": "H moves among the metals", "saddles_on_the_way": 1, "H_moves_Å": [3.91], "film's_change": {"furthest_move": "O by 0.93 Å", "move_over_0.5_Å": "2 O and 1 In", "bonds_broken": "3 In–O", "bonds_made": "1 In–O and 1 Ga–O"}, "saddle": {"its_unstable_mode_moves_most": "H", "hydrogen": [{"nearest_O_Å": 2.299, "its_metals": "In at 1.85 Å (5 O), In at 2.09 Å (6 O)", "Bader_charge_e": -0.39}], "atoms_within_3.5_Å_of_the_moving_H_xyz": "H 0.00 0.00 0.00; In 1.14 -0.94 1.11; In -2.00 -0.05 0.61; O -0.55 0.09 2.23; O 1.40 -1.63 -1.04; O 0.70 1.62 -1.63; O -1.48 -1.04 -1.79; In -1.40 1.20 -2.12; O -2.17 1.78 -0.34; In 1.88 0.03 -2.13; Ga -0.16 -2.41 -1.60; Ga 0.69 3.19 -0.69; O 0.47 -2.70 1.97; O -2.27 -1.97 1.62; O 0.17 3.26 1.24", "imaginary_wavenumber_cm⁻¹": 262}, "end": {"hydrogen_is": "H on metal", "hydrogen": [{"nearest_O_Å": 2.36, "its_metals": "Ga at 1.79 Å (4 O), In at 1.84 Å (5 O)", "Bader_charge_e": -0.48}]}, "end_over_the_start_eV": {"r²SCAN": 1.94, "HSE06": 1.98, "DD-PBE0": 2.02, "HISS": 2.23, "HSE06, relaxed": 1.96}, "barrier_eV": {"r²SCAN": 2.53, "HSE06": 2.61, "DD-PBE0": 2.64, "HISS": 2.88, "HSE06, relaxed": 2.58}, "barrier's_range_across_methods": {"eV": 0.35, "percent_of_their_mean": 13}, "zero-point_change_eV": -0.07, "rates": {"100 °C": {"prefactor_THz": 2100.0, "log10_of_the_rate_per_second": {"r²SCAN": -18.9, "HSE06": -19.9, "DD-PBE0": -20.3, "HISS": -23.6, "HSE06, relaxed": -19.5}, "range_in_decades": 4.7, "H's_rate_over_D's": 1.2}, "250 °C": {"prefactor_THz": 1700.0, "log10_of_the_rate_per_second": {"r²SCAN": -9.2, "HSE06": -9.9, "DD-PBE0": -10.2, "HISS": -12.6, "HSE06, relaxed": -9.6}, "range_in_decades": 3.4, "H's_rate_over_D's": 1.2}, "400 °C": {"prefactor_THz": 1500.0, "log10_of_the_rate_per_second": {"r²SCAN": -3.8, "HSE06": -4.3, "DD-PBE0": -4.5, "HISS": -6.4, "HSE06, relaxed": -4.1}, "range_in_decades": 2.6, "H's_rate_over_D's": 1.2}}, "notes": ["Its prefactor is unusually large, as the modes are much softer at the saddle. The harmonic rate may be too high."]}]}], "note_on_the_runs": "A run of rough relaxations has up to four, with the time of all and the steps of the longest.", "run_times": ["rough r²SCAN relaxations of a search, in our DFT code, 9 runs (174 atoms): 272 to 560 s each on 8 vCPUs (AMD EPYC).", "rough r²SCAN bands, with their saddles and descents, in our DFT code, 29 runs (174 atoms): 85 to 1,693 s each on 8 vCPUs (AMD EPYC, Intel Xeon).", "r²SCAN saddle search and single point, in our DFT code, 3 runs (174 atoms): 210 to 297 s each on 8 vCPUs (AMD EPYC).", "single points in HSE06, DD-PBE0, HISS, with the search for lower states, in our DFT code, 6 runs (174 atoms): 38 to 48 s each on one H200.", "HSE06 saddle search and single point, in our DFT code, 3 runs (174 atoms): 27 to 40 s each on one H200.", "r²SCAN relaxation and single point, in our DFT code, 3 runs (174 atoms): 183 to 293 s each on 8 vCPUs (AMD EPYC).", "HSE06 relaxation and single point, in our DFT code, 3 runs (174 atoms): 23 to 29 s each on one H200.", "the whole cell's rough r²SCAN force constants, by finite differences, in our DFT code, 4 runs (174 atoms): 171 to 201 s each on one H200."]}